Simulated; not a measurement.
{"series": "Slip in hcp Mg", "what_changes": "the fault or slip", "about": "These values are gathered from the members' own records, and the series may have further members that aren't given here. A pair of members is compared in the methods that have both. The methods disagree on it if two put it in opposite orders, each by more than any stated margin, and it's otherwise too close to tell if one is within that margin. Signs are counted likewise. A percentage is null where the mean size is within the margin. Agreement between methods doesn't show that they're right.", "quantities": [{"quantity": "the highest energy on the straight path, in mJ/m²", "methods_and_checks": ["r²SCAN relaxed a member in the DFT code, with plane waves and PAW, and any other functional is a single point on that structure, scaled to its own volume but for HSE06 and TASK. The energy of slip hasn't been checked against measurements."], "members": [{"member": "slip by 1/3[-1 -1 2 3] on (1 1 -2 2)", "r2SCAN": 626.0, "PBEsol": 544.0, "RPBE": 497.0, "LDA": 551.0}, {"member": "slip by 1/3[-1 2 -1 0] on (1 0 -1 0)", "r2SCAN": 238.0, "PBEsol": 213.0, "RPBE": 199.0, "LDA": 220.0}, {"member": "slip by 1/3[-1 2 -1 0] on (1 0 -1 1)", "r2SCAN": 381.0, "PBEsol": 323.0, "RPBE": 297.0, "LDA": 328.0}, {"member": "slip by 1/3[1 -1 0 0] on (0 0 0 1)", "r2SCAN": 113.0, "PBEsol": 94.5, "RPBE": 87.8, "LDA": 97.0}, {"member": "slip by 1/3[2 -1 -1 0] on (0 0 0 1)", "r2SCAN": 322.0, "PBEsol": 278.0, "RPBE": 258.0, "LDA": 284.0}], "agreement": {"margin": 5.0, "all methods": {"on_each_member's_sign": {"agree": 5, "disagree": 0}, "on_each_pair's_order": {"agree": 10, "disagree": 0}}, "PBEsol against r2SCAN": {"on_each_member's_sign": {"agree": 5, "disagree": 0}, "on_each_pair's_order": {"agree": 10, "disagree": 0}, "mean_difference": -45.5, "mean_absolute_difference_as_percent_of_the_mean_size": 13.5, "mean_absolute_difference_in_changes_between_members_as_percent_of_their_mean_size": 13.7}, "RPBE against r2SCAN": {"on_each_member's_sign": {"agree": 5, "disagree": 0}, "on_each_pair's_order": {"agree": 10, "disagree": 0}, "mean_difference": -68.2, "mean_absolute_difference_as_percent_of_the_mean_size": 20.3, "mean_absolute_difference_in_changes_between_members_as_percent_of_their_mean_size": 21.6}, "LDA against r2SCAN": {"on_each_member's_sign": {"agree": 5, "disagree": 0}, "on_each_pair's_order": {"agree": 10, "disagree": 0}, "mean_difference": -40.0, "mean_absolute_difference_as_percent_of_the_mean_size": 11.9, "mean_absolute_difference_in_changes_between_members_as_percent_of_their_mean_size": 13.1}}}, {"quantity": "the highest energy on the path that relaxes sideways, in mJ/m²", "methods_and_checks": ["r²SCAN relaxed a member in the DFT code, with plane waves and PAW, and any other functional is a single point on that structure, scaled to its own volume but for HSE06 and TASK. The energy of slip hasn't been checked against measurements."], "members": [{"member": "slip by 1/3[-1 -1 2 3] on (1 1 -2 2)", "r2SCAN": 476.0, "PBEsol": 411.0, "RPBE": 378.0, "LDA": 417.0}, {"member": "slip by 1/3[-1 2 -1 0] on (1 0 -1 1)", "r2SCAN": 344.0, "PBEsol": 291.0, "RPBE": 267.0, "LDA": 295.0}, {"member": "slip by 1/3[2 -1 -1 0] on (0 0 0 1)", "r2SCAN": 113.0, "PBEsol": 95.1, "RPBE": 88.4, "LDA": 97.8}], "agreement": {"margin": 5.0, "all methods": {"on_each_member's_sign": {"agree": 3, "disagree": 0}, "on_each_pair's_order": {"agree": 3, "disagree": 0}}, "PBEsol against r2SCAN": {"on_each_member's_sign": {"agree": 3, "disagree": 0}, "on_each_pair's_order": {"agree": 3, "disagree": 0}, "mean_difference": -45.3, "mean_absolute_difference_as_percent_of_the_mean_size": 14.6, "mean_absolute_difference_in_changes_between_members_as_percent_of_their_mean_size": 13.0}, "RPBE against r2SCAN": {"on_each_member's_sign": {"agree": 3, "disagree": 0}, "on_each_pair's_order": {"agree": 3, "disagree": 0}, "mean_difference": -66.5, "mean_absolute_difference_as_percent_of_the_mean_size": 21.4, "mean_absolute_difference_in_changes_between_members_as_percent_of_their_mean_size": 20.2}, "LDA against r2SCAN": {"on_each_member's_sign": {"agree": 3, "disagree": 0}, "on_each_pair's_order": {"agree": 3, "disagree": 0}, "mean_difference": -41.1, "mean_absolute_difference_as_percent_of_the_mean_size": 13.2, "mean_absolute_difference_in_changes_between_members_as_percent_of_their_mean_size": 12.1}}}]}